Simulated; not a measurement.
{"series": "Crystals of B and Sc", "what_changes": "the composition, and with it the structure", "about": "These values are gathered from the members' own records, and the series may have further members that aren't given here. A pair of members is compared in the methods that have both. The methods disagree on it if two put it in opposite orders, each by more than any stated margin, and it's otherwise too close to tell if one is within that margin. Signs are counted likewise. A percentage is null where the mean size is within the margin. Agreement between methods doesn't show that they're right.", "quantities": [{"quantity": "the static energy of formation from the elements, in eV an atom", "methods_and_checks": ["Plane-wave PAW DFT, with no Hubbard U or spin–orbit coupling. rev-vdW-DF2 made the structures, and the other functionals are single points on those. Each energy had a search for lower electronic states, and is extrapolated to no smearing. optB88-vdW is close kin to rev-vdW-DF2, so their agreement shows little, and RPBE has no dispersion, which leaves layered and molecular crystals strained or unbound. B is counted from α-boron. This sort of solid hasn't been checked against measurements here."], "members": [{"member": "ScB12 in Fm-3m (225)", "rev-vdW-DF2": -0.228, "r²SCAN+rVV10": -0.232, "optB88-vdW": -0.236, "RPBE": -0.208}, {"member": "ScB2 in P6/mmm (191)", "rev-vdW-DF2": -0.888, "r²SCAN+rVV10": -0.927, "optB88-vdW": -0.887, "RPBE": -0.816}], "agreement": {"margin": 0.01, "all methods": {"on_each_member's_sign": {"agree": 2, "disagree": 0}, "on_each_pair's_order": {"agree": 1, "disagree": 0}}, "r²SCAN+rVV10 against rev-vdW-DF2": {"on_each_member's_sign": {"agree": 2, "disagree": 0}, "on_each_pair's_order": {"agree": 1, "disagree": 0}, "mean_difference": -0.0215, "mean_absolute_difference_as_percent_of_the_mean_size": 3.9, "mean_absolute_difference_in_changes_between_members_as_percent_of_their_mean_size": 5.3}, "optB88-vdW against rev-vdW-DF2": {"on_each_member's_sign": {"agree": 2, "disagree": 0}, "on_each_pair's_order": {"agree": 1, "disagree": 0}, "mean_difference": -0.0035, "mean_absolute_difference_as_percent_of_the_mean_size": 0.8, "mean_absolute_difference_in_changes_between_members_as_percent_of_their_mean_size": 1.4}, "RPBE against rev-vdW-DF2": {"on_each_member's_sign": {"agree": 2, "disagree": 0}, "on_each_pair's_order": {"agree": 1, "disagree": 0}, "mean_difference": 0.046, "mean_absolute_difference_as_percent_of_the_mean_size": 8.2, "mean_absolute_difference_in_changes_between_members_as_percent_of_their_mean_size": 7.9}}}]}